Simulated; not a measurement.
{"formula": "Sc4NiIn12", "space_group": "Im-3m", "property": "plasma frequency and Fermi velocity", "method": {"name": "r²SCAN", "program": "The DFT code and BoltzTraP2 26.3.1", "known_error": "In our tests on 28 metals, its plasma frequencies missed the measured ones by 13% in the median and were mostly too high, most of all in the magnets Fe and FeSn, at 1.7 and 2.6 times the measured."}, "notes": ["BoltzTraP2 interpolated the bands from 2600 irreducible k-points. The sums over the Fermi surface are at 300 K, without spin–orbit coupling. The plasma frequency is Drude's, unscreened. All electrons are taken to have one mean free path λ, which isn't calculated. Correlations that make electrons heavier are left out."], "structure": {"cell": {"a": 9.098}, "sites": [["Sc", "8c", 0.25, 0.25, 0.25], ["Ni", "2a", 0, 0, 0], ["In", "12d", 0.25, 0, 0.5], ["In", "12e", 0.2748, 0, 0]], "relaxed_in": "r²SCAN", "starting_structure": "a guess, made by putting other elements into a known structure and scaling its cell"}, "values": {"plasma_frequency_eV": 2.98, "rms_fermi_velocity_1e5_m_per_s": 4.57, "resistivity_times_mean_free_path_1e-16_ohm_m2": 28.7}, "ground_state": {"method": "r²SCAN", "program": "dft", "energy_above_hull_meV_per_atom": 62, "magnetic_order": "none"}, "notes_on_the_results": {"notes": ["On their own k-mesh, these sums have 0.36 states per eV and atom at the Fermi level."]}, "run_times": {"this_property": ["r²SCAN single point with band energies (17 atoms, 5×5×5 k-mesh, bands at 16 k-points): 17 s on 4 vCPUs (Intel Xeon).", "r²SCAN single point with band energies, 13 runs (17 atoms, 5×5×5 k-mesh): from 16 s (bands at 34 k-points) to 1.9 min (bands at 1,300 k-points) on 16 vCPUs (Intel Xeon), summing to 14 min.", "BoltzTraP2, band interpolation and Boltzmann transport, 7 runs (17 atoms): from 4 s (6 bands, 16 irreducible k-points) to 1.8 min (7 bands, 2,600 irreducible k-points) on 4 vCPUs (AMD EPYC), summing to 2.6 min.", "Together these used 3.8 vCPU-hours."]}}